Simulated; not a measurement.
{"property": "nucleation of a metal on a surface: a small cluster, flat against heaped", "metal": "Sb", "atoms": 6, "substrate": "bare MgO(100)", "series": ["Sb clusters on bare MgO(100), by the number of atoms", "Clusters of 6 atoms on bare MgO(100), by the metal", "Clusters of 6 Sb atoms, by the substrate"], "slab": "The slab was cut from the bulk crystal, with 3 planes, of which the lowest is held. Its back is bare and relaxed. Its cell has 96 atoms.", "method": "Plane-wave PAW DFT, with a dipole correction, a 2×2 k-mesh shifted off Γ and 0.03 eV of Gaussian smearing, from which the energies are extrapolated to none. r²SCAN+rVV10 (cutoff 570 eV) chose the structures. PBEsol (510 eV) and rev-vdW-DF2 (510 eV) relaxed those again wherever they give a value, with no wider search. All are on r²SCAN+rVV10's lattice. HSE06+D3(BJ) (510 eV) gives single points on r²SCAN+rVV10's structures. In the DFT code each final energy had a search for lower electronic states with collinear spins, which doesn't try every magnetic order. There is no spin–orbit, zero-point or thermal term, and no vibrations were calculated. The free atom is in each method's lowest state, which needn't be the real atom's.", "search": "The learned potentials PET-MAD-S v1.6.0 and PET-OMat-S v1.0.0 (with D3) and a third one relaxed 490 random, grown and altered starts, and any that split or came within 4.3 Å of its periodic image was dropped. r²SCAN+rVV10 at 450 eV on a 1×1 k-mesh shifted off Γ began to relax 22 of their low structures, and went on with 9, of which 5 had the full settings. A potential also chose some of the relaxations' steps, but every structure here ends on DFT's own forces (at most 0.06 eV/Å, or 0.08 in the other relaxed methods).", "definitions": "A cluster is heaped if an atom sits on top of others, or stands over 1.2 Å above one and clearly further from the slab, so an upright one counts. Any other is called flat, and can be tilted, puckered or even three-dimensional. Either may be a saddle. One under which a bond of the slab has parted counts apart, as reacted. Reactions, alloying and defects weren't searched for. But for their difference, the energies are of the lower of flat and heaped, and a positive binding is a gain.", "known_errors": "This method missed our own marks against measurements. In r²SCAN+rVV10, dimers' binding on metals had a median error of 47% (0.09 eV; always guessing the measured median gives 34%), too strong in 6 of 14, with the right sign in 10 of 11 changes over 0.1 eV. Lone atoms' binding, nearly all on metals, had a median error of 26% (0.53 eV; always guessing the measured median gives 15%), too strong in 21 of 26, with the right sign in 48 of 62 changes over 0.1 eV. Whether the flat cluster of six is the lower gave the observed wetting in 50 of 59 pairs, and wrongly said 'wets' in 9 and 'does not wet' in 0, while guessing that metals alone are wetted gets 50. No nitride, silica or passivated face was among these. A search of twice the effort from another seed, on 25 random pairs of this sort, ended over 0.1 eV lower for 8 of 129 structures and as much higher for 1 (by at most 1.2 eV, or 11% of that one's binding against free atoms). It found 6 forms that the first hadn't, and missed 3. With a denser mesh (and a metal one layer thicker) or a wider sheet, the binding per atom of 12 clusters of four against free atoms moved by at most 0.09 eV (2%). Heaped less flat moved by at most 0.11 eV (10% of its mean size), but for one case whose new search missed the lowest heap, by 2.0 eV.", "doubts": ["Some of these results are doubtful; see the notes after them."], "note": "Its flat form's atoms differ in height by 1.2 Å, so that form isn't a level layer.", "energies_eV": {"heaped less flat, for the whole cluster (positive if flat is lower)": {"r²SCAN+rVV10": -1.77, "rev-vdW-DF2": -1.57, "HSE06+D3(BJ)": -1.77}, "binding per atom, against lone adatoms": {"r²SCAN+rVV10": 1.71, "PBEsol": 1.91, "rev-vdW-DF2": 1.82, "HSE06+D3(BJ)": 1.69}, "binding of the last atom, against a lone adatom": {"r²SCAN+rVV10": 2.18, "PBEsol": 2.52, "rev-vdW-DF2": 2.34}, "binding per atom, against free atoms": {"r²SCAN+rVV10": 2.39, "PBEsol": 2.68, "rev-vdW-DF2": 2.52, "HSE06+D3(BJ)": 2.58}, "binding against two clusters, of 4 and 2 atoms": {"r²SCAN+rVV10": 1.01, "PBEsol": 1.13, "rev-vdW-DF2": 0.99, "HSE06+D3(BJ)": 1.14}, "binding against two clusters, of 3 and 3 atoms": {"r²SCAN+rVV10": 1.53, "PBEsol": 1.89, "rev-vdW-DF2": 1.76}}, "agreement_on_the_sign": {"heaped less flat, for the whole cluster (positive if flat is lower)": "all 3 methods agree", "binding per atom, against lone adatoms": "all 4 methods agree"}, "changes_of_form": ["In PBEsol the flat cluster became heaped."], "structures_in_r²SCAN+rVV10": {"surface_cell_ang": [[11.87, 0.0], [0.0, 11.87]], "flat": {"shape": "three-dimensional", "raised_atoms": 0, "distances_between_neighbours_ang": [2.64, 2.65, 2.69, 2.92, 2.93, 2.98, 2.98], "each_atom's_nearest_in_the_slab_ang": ["Mg 3.76", "Mg 3.17, O 3.38, O 3.46", "O 4.21", "O 3.32", "O 2.98, Mg 3.19, Mg 3.38", "Mg 3.70"], "heights_over_the_clean_slab's_highest_atom_but_H_ang": [3.62, 3.01, 4.01, 2.99, 2.84, 3.6], "largest_move_of_a_slab_atom_but_H_ang": 0.04, "bader_charge_e": -0.19, "atoms'_Hirshfeld_moments_muB": [0.0, 0.0, 0.0, 0.0, 0.0, 0.0], "moment_of_the_cell_muB": 0.0, "highest_filled_and_lowest_empty_level_on_the_mesh_from_the_vacuum_eV": [-5.06, -3.86], "binding_within_the_cluster_lifted_off_and_frozen_eV": 11.15, "binding_of_that_frozen_cluster_to_the_slab_eV": 1.43, "distance_to_its_periodic_image_ang": 6.0, "atoms_from_its_middle_ang": ["Sb 2.87 -1.34 0.28", "Sb -0.05 -1.29 -0.34", "Sb 0.03 1.20 0.67", "Sb 2.78 1.22 -0.36", "Sb -2.64 1.36 -0.51", "Sb -2.97 -1.15 0.26"], "nearest_slab_atoms_ang": ["O -1.65 1.13 -3.30", "Mg -0.15 -0.37 -3.37", "Mg -3.15 2.63 -3.39", "O 1.32 1.13 -3.34", "Mg 2.81 2.62 -3.39", "O 4.29 1.12 -3.36", "O 1.33 -1.85 -3.36", "Mg -3.15 -0.38 -3.36", "Mg 2.82 -0.38 -3.36", "O -1.65 -1.85 -3.36"]}, "heaped": {"shape": "three-dimensional", "raised_atoms": 2, "distances_between_neighbours_ang": [2.86, 2.86, 2.87, 2.87, 2.88, 2.88, 2.88, 2.9, 2.91], "each_atom's_nearest_in_the_slab_ang": ["O 3.43", "O 3.11, Mg 3.49, Mg 3.50", "O 3.18, Mg 3.46, Mg 3.59", "Mg 5.81", "Mg 5.59", "O 3.36"], "heights_over_the_clean_slab's_highest_atom_but_H_ang": [3.3, 3.03, 3.08, 5.76, 5.54, 3.26], "largest_move_of_a_slab_atom_but_H_ang": 0.02, "bader_charge_e": -0.11, "atoms'_Hirshfeld_moments_muB": [0.0, 0.0, 0.0, 0.0, 0.0, 0.0], "moment_of_the_cell_muB": 0.0, "highest_filled_and_lowest_empty_level_on_the_mesh_from_the_vacuum_eV": [-5.18, -3.54], "binding_within_the_cluster_lifted_off_and_frozen_eV": 13.28, "binding_of_that_frozen_cluster_to_the_slab_eV": 1.07, "distance_to_its_periodic_image_ang": 9.0, "atoms_from_its_middle_ang": ["Sb 1.49 1.48 -0.69", "Sb -1.31 -1.45 -0.97", "Sb -1.41 1.40 -0.92", "Sb 1.26 0.01 1.76", "Sb -1.61 -0.08 1.55", "Sb 1.58 -1.37 -0.74"], "nearest_slab_atoms_ang": ["O -0.63 -1.44 -4.00", "O -0.63 1.54 -4.00", "O 2.32 -1.43 -4.01", "O 2.33 1.54 -4.02", "Mg -2.14 0.05 -4.02", "Mg -2.14 -2.92 -4.03", "Mg -2.13 3.03 -4.03"]}}, "states_in_HSE06+D3(BJ)": {"flat": {"moment_of_the_cell_muB": 0.0, "highest_filled_and_lowest_empty_level_on_the_mesh_from_the_vacuum_eV": [-5.2, -3.63]}, "heaped": {"moment_of_the_cell_muB": 0.0, "highest_filled_and_lowest_empty_level_on_the_mesh_from_the_vacuum_eV": [-5.39, -3.3]}, "clean slab": {"band_edges_from_the_vacuum_on_a_2x2_mesh_through_Gamma_eV": [-6.11, -1.22]}, "D3's_part_of_heaped_less_flat_which_can_jump_with_coordination_eV": 0.39}, "lone_adatom": {"binding_against_the_free_atom_eV": {"r²SCAN+rVV10": 0.68, "PBEsol": 0.76, "rev-vdW-DF2": 0.7, "HSE06+D3(BJ)": 0.89}, "in_r²SCAN+rVV10": {"each_atom's_nearest_in_the_slab_ang": ["O 2.16"], "heights_over_the_clean_slab's_highest_atom_but_H_ang": [2.25], "largest_move_of_a_slab_atom_but_H_ang": 0.11, "bader_charge_e": -0.2, "atoms'_Hirshfeld_moments_muB": [0.8], "moment_of_the_cell_muB": 1.0, "highest_filled_and_lowest_empty_level_on_the_mesh_from_the_vacuum_eV": [-3.97, -3.27]}}, "free_atom's_unpaired_electrons": {"r²SCAN+rVV10": 3.0, "PBEsol": 3.0, "rev-vdW-DF2": 3.0, "HSE06+D3(BJ)": 3.0}, "clean_slab_in_r²SCAN+rVV10": {"band_edges_from_the_vacuum_on_a_2x2_mesh_through_Gamma_eV": [-5.46, -1.36]}, "other_runs": "Those of the lone adatom, the clean slab and the other references are in this pair's record of two atoms, and each smaller cluster's in its own.", "notes_on_the_results": {"doubts": ["The program questioned the state or energy of the flat cluster of 5 in rev-vdW-DF2 (unconfirmed_state)."]}, "run_times": ["relaxations with a learned potential, and not DFT, 5 runs (102 atoms): 1 to 22 s each on one shared H100.", "search for a cluster's structures on the learned potential PET-MAD-S v1.6.0 (102 atoms): 352 s on 8 vCPUs (Intel Xeon).", "search for a cluster's structures on the learned potential PET-OMat-S v1.0.0 (102 atoms): 308 s on 8 vCPUs (Intel Xeon).", "r²SCAN+rVV10 points of a first look at a cluster, in the DFT code, 7 runs (102 atoms): 98 to 518 s each on 8 vCPUs (AMD EPYC, AMD EPYC 9755, Intel Xeon).", "r²SCAN+rVV10 points of a first look at a cluster (first steps chosen on PET-MAD-S v1.6.0, corrected to them), in the DFT code, 8 runs (102 atoms): 134 to 409 s each on 8 vCPUs (AMD EPYC, AMD EPYC 9755, Intel Xeon).", "r²SCAN+rVV10 points of a first look at a cluster (first steps chosen on PET-OMat-S v1.0.0, corrected to them), in the DFT code, 7 runs (102 atoms): 144 to 448 s each on 8 vCPUs (AMD EPYC, AMD EPYC 9755, Intel Xeon).", "r²SCAN+rVV10 points that relax a cluster (first steps chosen on PET-MAD-S v1.6.0, corrected to them), in the DFT code, 3 runs (102 atoms): 88 to 2,146 s each on 8 vCPUs (Intel Xeon).", "r²SCAN+rVV10 points that relax a cluster (first steps chosen on PET-OMat-S v1.0.0, corrected to them), in the DFT code, 3 runs (102 atoms): 64 to 476 s each on 8 vCPUs (Intel Xeon).", "r²SCAN+rVV10 points that relax a cluster, with the search for lower states (first steps chosen on PET-OMat-S v1.0.0, corrected to them), in the DFT code, 2 runs (102 atoms): 279 to 1,537 s each on 16 vCPUs (AMD EPYC, Intel Xeon).", "r²SCAN+rVV10 points that relax a cluster, with the search for lower states (first steps chosen on PET-MAD-S v1.6.0, corrected to them), in the DFT code (102 atoms): 197 s on 16 vCPUs (AMD EPYC).", "r²SCAN+rVV10 points that relax a cluster, in the DFT code, 2 runs (102 atoms): 93 to 373 s each on 8 vCPUs (Intel Xeon).", "r²SCAN+rVV10 points that relax a cluster, with the search for lower states, in the DFT code, 2 runs (102 atoms): 448 to 688 s each on 16 vCPUs (Intel Xeon).", "PBEsol points that relax a cluster, with the search for lower states, in the DFT code (102 atoms): 428 s on 16 vCPUs (Intel Xeon).", "rev-vdW-DF2 points that relax a cluster, with the search for lower states, in the DFT code (102 atoms): 343 s on 16 vCPUs (Intel Xeon).", "HSE06+D3(BJ) single point of a cluster on its slab, with the search for lower states, in the DFT code, 2 runs (102 atoms): 45 to 68 s each on one H100.", "r²SCAN+rVV10 single points of a cluster lifted off its slab, with the search for lower states, in the DFT code, 2 runs (6 atoms): 100 to 293 s each on 8 vCPUs (AMD EPYC 9755).", "PBEsol points that relax a cluster, with the search for lower states (first steps chosen on PET-OMat-S v1.0.0, corrected to them), in the DFT code (102 atoms): 89 s on 16 vCPUs (AMD EPYC).", "rev-vdW-DF2 points that relax a cluster, with the search for lower states (first steps chosen on PET-OMat-S v1.0.0, corrected to them), in the DFT code (102 atoms): 165 s on 16 vCPUs (Intel Xeon)."]}